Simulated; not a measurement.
{"material": "Pmmn CrSBr(001) on Pbcm PbO(100)", "family": "junctions of semiconductors and insulators", "design": {"substrate": "PbO", "film": "CrSBr", "fit": 1}, "method": "One abrupt interface between two stoichiometric slabs in vacuum, at 0 K, with the film strained to the substrate. Indices are on the axes of each space group's standard setting. Each crystal was relaxed beforehand in r²SCAN+rVV10 in VASP. The learned potential PET-MAD ranked its faces and endings, and with D3 chose the arrangement, and but for magnetic metals and some other magnets set the film's thinning and inner displacements and each slab's far face, which DFT holds as they are. r²SCAN+rVV10 in our DFT code (PAW, 480 eV, dipole correction) relaxed up to 6 Å on each side of the interface, and the same atoms of each slab alone, for up to three pairs of endings. The values are those of the pair with the highest work of separation less the cost of its two cuts, which is the potential's less what the bare slabs gain in DFT. Band edges are those of the unstrained bulk crystals in HSE06, plus any spin–orbit shift from r²SCAN in VASP, lined up by the atoms' potentials in each slab's middle, and followed to the interface along any field there.", "check_against_measurements": {"summary": "The valence offsets were compared with published measurements on 103 pairs, whatever face was measured, and the conduction offsets on 40, many of them derived from measured gaps. They were 0.91 and 0.93 eV off (root mean square). Half of the valence offsets were within 0.38 eV, but 19 missed by over 1 eV, and the worst by 3.9 eV. Sorted afterwards, those with a face that is said to be made neutral by a partly filled plane, or with a warning of a field, did no better than predicting no change, and those with a gap of over 6 eV were about 1.2 eV off. The work and the dipole are unchecked. About a fifth of the library was added after this comparison: most of its magnets, ordered alloys and semimetals, every crystal of over 24 atoms, and those with Pr, Nd or a noble gas.", "properties": {"valence offset": {"bar": "missed, with a mean error in a change of 0.92 eV, against a bar of 0.35 and 1.76 for predicting no change", "least_change_taken_as_resolved": "0.95 eV"}, "conduction offset": {"bar": "missed, with a mean error in a change of 0.70 eV, against a bar of 0.35 and 1.42 for predicting no change", "least_change_taken_as_resolved": "0.95 eV"}}}, "warnings": ["HSE06 can miss a magnet's gap by over 1 eV. It makes those of iron(III)'s and chromium(III)'s oxides too wide, and those of manganese(II)'s compounds too narrow.", "Nothing tests how far the two crystals would react in time, or whether this interface could be grown. Other faces, endings or oxygen contents can give very different values."], "substrate": {"formula": "PbO", "space_group": "Pbcm", "lattice_lengths_A": [5.915, 5.502, 4.724], "face": "(100)", "cells_in_the_ending": 1, "outer_planes_before_relaxing": "Pb₂, O₂ at 0.6 Å, O₂ at 2.2 Å, Pb₂ at 2.7 Å", "on_the_relaxed_bare_face": "each element's outermost atom lies at a depth of 0.0 Å for Pb and 0.6 Å for O", "hse06_gap_eV": 2.9, "r2scan_rvv10_gap_without_spin_orbit_coupling_eV": 2.45, "spin_orbit_coupling_included": true, "bare_ionisation_energy_eV": 5.45, "bare_electron_affinity_eV": 2.55}, "film": {"formula": "CrSBr", "space_group": "Pmmn", "lattice_lengths_A": [3.525, 4.746, 7.974], "face": "(001)", "cells_in_the_ending": 1, "outer_planes_before_relaxing": "Br, Cr at 1.8 Å, S at 2.2 Å", "on_the_relaxed_bare_face": "each element's outermost atom lies at a depth of 0.0 Å for Br, 1.7 Å for Cr and 2.2 Å for S", "note": "The lattice lengths are the unstrained crystal's, and the bare levels the strained film's.", "hse06_gap_eV": 1.73, "r2scan_rvv10_gap_without_spin_orbit_coupling_eV": 0.89, "spin_orbit_coupling_included": true, "bare_ionisation_energy_eV": 6.96, "bare_electron_affinity_eV": 5.23}, "fit": "3 cells of CrSBr(001) on 2 of PbO(100), with [010] along [001], in 52.0 Å² and 118 atoms; the film is strained by +4.0% and −0.5% in the plane and −2.0% along its normal", "values": {"valence_offset_eV": -0.85, "conduction_offset_eV": -2.02, "work_of_separation_J_per_m2": 0.21, "shortest_distance_across_A": 3.67, "interface_dipole_eV": 0.66, "alignment": "staggered (type II), with the lower conduction edge in CrSBr and the higher valence edge in PbO"}, "standard_errors": {}, "definitions": {"valence_offset_eV": "The film's valence edge less the substrate's.", "conduction_offset_eV": "The film's conduction edge less the substrate's.", "work_of_separation_J_per_m2": "The energy to part the interface into two relaxed slabs, with the film still strained.", "shortest_distance_across_A": "The shortest distance between an atom of the substrate and one of the film.", "interface_dipole_eV": "How far joining raises the film's levels against the substrate's, from where a common vacuum level puts them."}, "search": ["the learned potential PET-MAD, with D3's dispersion, relaxed 32 placings, and has a work of separation of 0.25 J/m² for this one", "PbO ends, before relaxing and in one cell of its face, in Pb₂, O₂ at 0.6 Å, O₂ at 2.2 Å, Pb₂ at 2.7 Å", "CrSBr ends, before relaxing and in one cell of its face, in Br, Cr at 1.8 Å, S at 2.2 Å", "the potential has no spin, and was given Al in place of Cr", "in the search, magnetic CrSBr kept its bulk's structure throughout"], "other_endings": [], "bonding": "shortest distance across 3.67 Å (Br–Pb, the film's atom first); contacts within 1.17 times their covalent radii and 0.7 Å of both atoms' shortest: none", "magnetism": ["bulk CrSBr is ferromagnetic, with 3.1 µB on Cr and 3.0 µB for each formula unit, which came lowest from 7 collinear starts in VASP's r²SCAN before it was relaxed, though another nearly ties with it; longer and non-collinear orders weren't tried, and the real crystal's may differ", "in our DFT code's spheres, which differ from VASP's, its magnetic atoms nearest the interface have 2.8 µB on Cr, against 2.8 µB on Cr at the bare face; inside the slab they have 2.8 µB on Cr", "CrSBr's spin–orbit shifts are for one arbitrary direction of its spins", "with spins started as in the bulk, the joined cell has 54.1 µB, and its parts 54.0"], "moments_of_the_structures_atoms_bohr_magnetons": [0.0, -0.0, -0.0, -0.0, -0.0, -0.0, -0.0, 0.0, -0.0, -0.0, -0.0, -0.0, -0.0, -0.0, -0.0, -0.0, -0.0, -0.0, -0.0, -0.0, -0.0, -0.0, -0.0, -0.0, -0.0, -0.0, -0.01, -0.0, -0.0, -0.0, -0.0, -0.0, 0.0, 0.0, -0.0, -0.0, -0.0, 0.0, 0.0, -0.0, -0.0, -0.0, -0.0, -0.0, -0.0, -0.0, -0.0, -0.0, -0.0, -0.0, -0.0, -0.0, -0.0, -0.0, -0.0, -0.0, -0.0, -0.0, -0.01, -0.0, -0.01, -0.0, -0.0, -0.0, -0.01, 2.81, -0.12, -0.12, 2.81, -0.02, -0.02, 2.81, -0.12, -0.12, 2.81, -0.02, -0.02, 2.81, -0.12, -0.12, 2.83, -0.02, -0.01, 2.81, -0.12, -0.12, 2.81, -0.02, -0.02, 2.81, -0.12, -0.12, 2.81, -0.02, -0.02, 2.82, -0.13, -0.12, 2.83, -0.01, -0.01, 2.81, -0.12, -0.12, 2.81, -0.02, -0.02, 2.81, -0.12, -0.12, 2.81, -0.02, -0.02, 2.82, -0.12, -0.12, 2.83, -0.02], "structure": {"cell_A": [[4.724, 0.0, 0.0], [0.0, 11.004, 0.0], [0.0, 0.0, 60.48]], "symbols": "Pb Pb O O O O Pb Pb Pb Pb O O O O Pb Pb Pb Pb O O O O Pb Pb Pb Pb O O O O Pb Pb Pb Pb O O O O Pb Pb Pb Pb O O O O Pb Pb Pb Pb O O O O Pb Pb Pb Pb O O O O Pb Pb Br Cr S S Cr Br Br Cr S S Cr Br Br Cr S S Cr Br Br Cr S S Cr Br Br Cr S S Cr Br Br Cr S S Cr Br Br Cr S S Cr Br Br Cr S S Cr Br Br Cr S S Cr Br", "substrate_atoms": 64, "positions_from_the_learned_potential_A": [[3.55, 2.79, 7.64], [1.19, 5.42, 7.63], [3.56, 4.98, 8.2], [1.19, 3.23, 8.2], [1.19, 0.49, 9.79], [3.56, 2.22, 9.79], [1.2, 2.67, 10.36], [3.56, 0.04, 10.35], [3.54, 2.81, 13.56], [1.18, 5.44, 13.56], [3.54, 5.0, 14.13], [1.18, 3.25, 14.13], [1.18, 0.5, 15.73], [3.54, 2.25, 15.73], [1.18, 2.69, 16.3], [3.54, 0.06, 16.3], [3.54, 2.81, 19.48], [1.18, 5.44, 19.48], [3.54, 5.0, 20.05], [1.18, 3.25, 20.05], [1.18, 0.5, 21.64], [3.54, 2.25, 21.64], [1.18, 2.69, 22.21], [3.54, 0.06, 22.21], [3.53, 2.8, 25.47], [1.17, 5.44, 25.44], [3.54, 4.99, 25.99], [1.18, 3.27, 26.04], [1.18, 0.51, 27.58], [3.54, 2.24, 27.62], [1.16, 2.68, 28.21], [3.52, 0.03, 28.13], [3.55, 8.29, 7.64], [1.19, 10.92, 7.63], [3.56, 10.48, 8.2], [1.19, 8.73, 8.2], [1.19, 5.99, 9.79], [3.56, 7.73, 9.79], [1.2, 8.17, 10.36], [3.56, 5.54, 10.35], [3.54, 8.31, 13.56], [1.18, 10.95, 13.56], [3.54, 10.5, 14.13], [1.18, 8.76, 14.13], [1.18, 6.01, 15.73], [3.54, 7.75, 15.73], [1.18, 8.2, 16.3], [3.54, 5.56, 16.3], [3.54, 8.31, 19.48], [1.18, 10.95, 19.48], [3.54, 10.5, 20.05], [1.18, 8.76, 20.05], [1.18, 6.01, 21.64], [3.54, 7.75, 21.64], [1.18, 8.2, 22.21], [3.54, 5.56, 22.21], [3.53, 8.31, 25.43], [1.17, 10.96, 25.42], [3.54, 10.5, 25.95], [1.18, 8.78, 25.98], [1.18, 6.03, 27.58], [3.54, 7.78, 27.58], [1.17, 8.22, 28.16], [3.53, 5.58, 28.15], [1.29, 2.58, 52.85], [1.29, 4.41, 51.1], [3.65, 4.41, 50.71], [1.29, 2.58, 49.52], [3.65, 2.58, 49.13], [3.65, 4.41, 47.38], [1.29, 2.58, 45.03], [1.29, 4.41, 43.29], [3.65, 4.41, 42.89], [1.29, 2.58, 41.71], [3.65, 2.58, 41.31], [3.65, 4.41, 39.57], [1.29, 2.58, 37.21], [1.29, 4.41, 35.47], [3.65, 4.41, 35.08], [1.29, 2.58, 33.89], [3.65, 2.58, 33.49], [3.65, 4.41, 31.75], [1.29, 6.25, 52.85], [1.29, 8.08, 51.1], [3.65, 8.08, 50.71], [1.29, 6.25, 49.52], [3.65, 6.25, 49.13], [3.65, 8.08, 47.38], [1.29, 6.25, 45.03], [1.29, 8.08, 43.29], [3.65, 8.08, 42.89], [1.29, 6.25, 41.71], [3.65, 6.25, 41.31], [3.65, 8.08, 39.57], [1.29, 6.25, 37.21], [1.29, 8.08, 35.47], [3.65, 8.08, 35.08], [1.29, 6.25, 33.89], [3.65, 6.25, 33.49], [3.65, 8.08, 31.75], [1.29, 9.91, 52.85], [1.29, 0.74, 51.1], [3.65, 0.74, 50.71], [1.29, 9.91, 49.52], [3.65, 9.91, 49.13], [3.65, 0.74, 47.38], [1.29, 9.91, 45.03], [1.29, 0.74, 43.29], [3.65, 0.74, 42.89], [1.29, 9.91, 41.71], [3.65, 9.91, 41.31], [3.65, 0.74, 39.57], [1.29, 9.91, 37.21], [1.29, 0.74, 35.47], [3.65, 0.74, 35.08], [1.29, 9.91, 33.89], [3.65, 9.91, 33.49], [3.65, 0.74, 31.75]], "relaxed_positions_A": [[3.55, 2.79, 7.64], [1.19, 5.42, 7.63], [3.56, 4.98, 8.2], [1.19, 3.23, 8.2], [1.19, 0.49, 9.79], [3.56, 2.22, 9.79], [1.2, 2.67, 10.36], [3.56, 0.04, 10.35], [3.54, 2.81, 13.56], [1.18, 5.44, 13.56], [3.54, 5.0, 14.13], [1.18, 3.25, 14.13], [1.18, 0.5, 15.73], [3.54, 2.25, 15.73], [1.18, 2.69, 16.3], [3.54, 0.06, 16.3], [3.54, 2.81, 19.48], [1.18, 5.44, 19.48], [3.54, 5.0, 20.05], [1.18, 3.25, 20.05], [1.18, 0.5, 21.64], [3.54, 2.25, 21.64], [1.18, 2.69, 22.21], [3.54, 0.06, 22.21], [3.53, 2.81, 25.47], [1.17, 5.43, 25.44], [3.54, 5.0, 26.01], [1.18, 3.26, 26.05], [1.18, 0.5, 27.58], [3.54, 2.24, 27.62], [1.17, 2.67, 28.2], [3.53, 0.04, 28.13], [3.55, 8.29, 7.64], [1.19, 10.92, 7.63], [3.56, 10.48, 8.2], [1.19, 8.73, 8.2], [1.19, 5.99, 9.79], [3.56, 7.73, 9.79], [1.2, 8.17, 10.36], [3.56, 5.54, 10.35], [3.54, 8.31, 13.56], [1.18, 10.95, 13.56], [3.54, 10.5, 14.13], [1.18, 8.76, 14.13], [1.18, 6.01, 15.73], [3.54, 7.75, 15.73], [1.18, 8.2, 16.3], [3.54, 5.56, 16.3], [3.54, 8.31, 19.48], [1.18, 10.95, 19.48], [3.54, 10.5, 20.05], [1.18, 8.76, 20.05], [1.18, 6.01, 21.64], [3.54, 7.75, 21.64], [1.18, 8.2, 22.21], [3.54, 5.56, 22.21], [3.53, 8.32, 25.43], [1.17, 10.95, 25.42], [3.54, 10.51, 25.97], [1.18, 8.78, 26.0], [1.18, 6.03, 27.58], [3.54, 7.78, 27.58], [1.17, 8.21, 28.16], [3.53, 5.59, 28.15], [1.29, 2.58, 52.85], [1.29, 4.41, 51.11], [3.65, 4.41, 50.71], [1.29, 2.58, 49.53], [3.65, 2.58, 49.13], [3.65, 4.41, 47.39], [1.29, 2.58, 45.03], [1.29, 4.41, 43.29], [3.65, 4.41, 42.89], [1.29, 2.58, 41.71], [3.65, 2.58, 41.31], [3.65, 4.41, 39.57], [1.29, 2.58, 37.22], [1.29, 4.41, 35.48], [3.65, 4.42, 35.06], [1.29, 2.58, 33.9], [3.65, 2.58, 33.49], [3.65, 4.4, 31.74], [1.29, 6.25, 52.85], [1.29, 8.08, 51.11], [3.65, 8.08, 50.71], [1.29, 6.25, 49.53], [3.65, 6.25, 49.13], [3.65, 8.08, 47.39], [1.29, 6.25, 45.03], [1.29, 8.08, 43.29], [3.65, 8.08, 42.89], [1.29, 6.25, 41.71], [3.65, 6.25, 41.31], [3.65, 8.08, 39.57], [1.29, 6.25, 37.22], [1.29, 8.08, 35.48], [3.65, 8.08, 35.06], [1.29, 6.25, 33.9], [3.65, 6.25, 33.48], [3.65, 8.08, 31.72], [1.29, 9.91, 52.85], [1.29, 0.74, 51.11], [3.65, 0.74, 50.71], [1.29, 9.91, 49.53], [3.65, 9.91, 49.13], [3.65, 0.74, 47.39], [1.29, 9.91, 45.03], [1.29, 0.74, 43.29], [3.65, 0.74, 42.89], [1.29, 9.91, 41.71], [3.65, 9.91, 41.31], [3.65, 0.74, 39.57], [1.29, 9.91, 37.22], [1.29, 0.74, 35.48], [3.65, 0.74, 35.06], [1.29, 9.91, 33.9], [3.65, 9.91, 33.48], [3.65, 0.75, 31.73]], "largest_force_eV_per_A": 0.071}, "notes_on_the_results": {"warnings": ["Real CrSBr is an antiferromagnet, whose ferromagnetic layers alternate in direction."]}, "run_times": ["structure search with the learned potential PET-MAD and D3 (118 atoms): 135 s on 16 vCPUs (AMD EPYC).", "r²SCAN+rVV10 potentials and edges of a bulk crystal in our DFT code, 2 runs (6 to 8 atoms): 3 to 9 s each on 16 vCPUs (AMD EPYC).", "HSE06 band edges of a bulk crystal in our DFT code, 2 runs (6 to 8 atoms): 5 to 20 s each on 16 vCPUs (AMD EPYC, Intel Xeon).", "r²SCAN+rVV10 relaxation of a slab in our DFT code, 3 runs (54 to 118 atoms): 83 to 1,086 s each on 16 vCPUs (Intel Xeon).", "r²SCAN+rVV10 single point of a slab in our DFT code, 3 runs (54 to 118 atoms): 61 to 959 s each on 16 vCPUs (Intel Xeon)."]}